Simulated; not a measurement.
{"film": "amorphous In–Ga–Zn oxide (In:Ga:Zn = 1:1:2)", "defect": "one F in place of an O", "series": "F atoms in place of O in amorphous In–Ga–Zn oxide (In:Ga:Zn = 1:1:2), from site to site", "method": "Plane-wave PAW DFT in our DFT code, at the one k-point (¼, ¼, ¼) and at the film's own fixed lattice. r²SCAN found the structures, with the middle of a smooth cutoff at 330 eV in the searches and then at 540 eV. HSE06, DD-PBE0 and HISS are single points at those structures, at 510 eV. DD-PBE0 has 1/ε∞ = 0.28 of exact exchange, by the film's calculated ε∞, and HISS is a double range-separated hybrid. An even number of electrons was relaxed without spin, and then tested for a lower magnetic state in r²SCAN, but not in the hybrids. \"HSE06, relaxed\" is no single point, but has each structure converged again in HSE06. At each charge DFT relaxed starting structures about the site. Where a first round of those gave a form of the wanted sort, with an even number of electrons, a learned potential proposed more. The lowest form of that sort was taken, which needn't be the lowest in the cell. Where hops were searched, it then settled, step by step, into any lower minimum that it reaches with its charge kept, either over less than 0.2 eV or, if that minimum is no hop away, by a way no higher than its lowest hop. The film wasn't annealed about it. At +1 it's the ion F⁻ at the chosen O's site, or within 2.5 Å of it. At −1, r²SCAN searched for a form that traps two further electrons on metals, of which one lies within 4.2 Å of that site or of the ion. Where there is none, or the level (+1/−1) lies over the conduction edge, it's a shallow donor as far as this search shows, and any such trap is at most metastable. Its starts had the ion at or beside its site, so that form and level are for an ion that has had no time to diffuse away. Parting into a neutral vacancy and a distant ion is often lower, and is estimated apart, where both were calculated. That adds the vacancy's formation energy to that of the added ion that is its cell's lowest in r²SCAN, with no interaction or barrier. Charge 0 wasn't searched, since all three traps of one electron that we tested gave it to the band in a larger cell. A hop moves the defect by over 1.5 Å, or changes which anions are bonded to each other. It keeps its charge all the way, and in r²SCAN has a barrier back of at least 0.15 eV. Ways on which the charge leaves for a band weren't aimed at, and don't count. A move of under 2.5 Å counts only if the ion both loses a metal and gains one. Changing places with an O was hardly searched. A hop may only cross the void that it's in, and leaving that can take several times as much, so the lowest doesn't show how mobile it is. Its hops were aimed at places between the film's atoms. Most leave its own site vacant, though an O may move in. Those by way of a second vacancy, which may be far lower, weren't searched. A hop's barrier is r²SCAN's highest saddle over the start, with no zero-point energy or correction for images. Where it has several, those within 0.1 eV of that one were tested too, and some lower ones, as where its prefactor is large. Its rate adds the waiting time over any of them that lengthens the wait by a quarter or more in some method. An untested one may still be the slowest. A rate is along that one way, and counts no time in any minimum but the start. A hop's end may fall further. A single hop may be undone, so these aren't the activation energies of diffusion. Climbing-image nudged elastic bands (NEBs) ran towards the likeliest neighbouring minima. A saddle was sought at each hump, and any that converged was relaxed down both sides, until saddles, or NEBs with no hump, joined the two ends, or a few rounds had run. The lowest hops found are given, with each sort of end in turn. Rates are from harmonic transition-state theory with quantum modes and no thermal expansion, times Skodje and Truhlar's tunnelling factor for a parabolic barrier. A prefactor is one saddle's rate divided by exp(−barrier/kT), so it includes the zero-point energy, which the barrier leaves out. Every method's rate has r²SCAN's prefactor, in which any other mode within 15 cm⁻¹ of zero counts as 15. The modes are the whole cell's, at the lower cutoff. Structures and charges are r²SCAN's. A way that was still unjoined after a few rounds of NEBs was dropped, unless those put it under every joined hop, in which case more were run. In, Ga and Zn count as bonded to O, F or N within 2.65, 2.35 and 2.5 Å, and to Cl within 0.35 more. Two anions are bonded within 2.1 Å, or 2.3 with Cl. A metal's count of O leaves out an added O₂. Its bond to O is broken or made if it passes that length by 0.15 Å on both sides.", "film's_making": "The film is modelled by 8 cubic, periodic and stoichiometric cells of 162 atoms, with no surface and no hydrogen of their own. A learned potential cooled each from a melt, at 30 K/ps from 1,900 to 700 K, at no pressure. Most compositions were cooled more slowly, but those like this one then tend to crystallise. r²SCAN relaxed the cells to zero pressure, though a cube keeps a shear stress of about 1 GPa, and aged them: it put a vacancy (neutral, and +2) or a proton at each O, or a hydride beside each metal atom, relaxed, undid that and relaxed again, and kept any form that was over 0.04 eV lower with no O–O or metal–metal bond. A wider search can still find lower ones. A sputtered or ALD film isn't made so, and its structure may differ.", "known_errors": "At 14 sites of seven such defects in two compositions, r²SCAN's search was repeated with about twice the starts and paths. Two, of F and Cl in an O's place, found lower starts and hadn't ended. Of the others' 14 lowest barriers, eight stayed within 0.05 eV, and six fell, by 3 to 23%, so a lower hop is often missed. Converged again in cells four times as large, in r²SCAN at the lower cutoff, 13 barriers moved by 0.06 eV (root mean square; 4% of their mean), and one of them by about 20%. Another, which moves 26 atoms, didn't converge there. At the same structures, 94 r²SCAN barriers, none of them O₂'s, differed in VASP by 0.05 eV (root mean square; 4% of their mean), and the oxide ion's by 9%. Against the RPA at the same structures, 131 barriers of F, Cl, N₂ and the oxide ion differed by 8% in r²SCAN, 4% in HSE06, 5% in DD-PBE0 and 14% in HISS (root mean squares, over their mean of 1.3 eV). These defects' prefactors weren't tested, and nor was the harmonic approximation.", "lab_check": "We know of no measured barrier or rate that is surely this defect's, so these values are unchecked.", "cell": {"atoms": "In18 Ga18 Zn36 O90", "side_Å": 12.73, "film's_density_g/cm³": 5.67}, "site": "cell 4, site 107 (InZn2), an O that was chosen at random, apart from its cell's others", "charges": [{"charge": "+1", "start": {"it_is": "a fluoride ion", "its_anions": [{"atom": "F", "its_metals_(and_how_many_O_each_has)": "Zn at 2.05 Å (4 O), Zn at 2.06 Å (3 O), In at 2.29 Å (4 O)", "Bader_charge_e": -0.79}]}, "search": "18 relaxations at neighbouring places, 19 NEBs and 22 saddles, some of which may be the same", "hops": "None is given.", "barriers_of_the_other_hops_that_were_found,_in_r²SCAN_at_the_lower_cutoff_eV": [1.98, 3.06, 3.37]}], "note_on_the_runs": "A run of rough relaxations has up to four, with the time of all and the steps of the longest.", "run_times": ["rough r²SCAN relaxations of a search, in our DFT code, 5 runs (162 atoms): 402 to 1,339 s each on 4 vCPUs (AMD EPYC, Intel Xeon).", "rough r²SCAN bands, with their saddles and descents, in our DFT code, 19 runs (162 atoms): 167 to 6,585 s each on 4 vCPUs (AMD EPYC, Intel Xeon).", "r²SCAN relaxation and single point, in our DFT code (162 atoms): 223 s on 8 vCPUs (AMD EPYC).", "single points in HSE06, DD-PBE0, HISS, with the search for lower states, in our DFT code (162 atoms): 1,583 s on 16 vCPUs (Intel Xeon).", "HSE06 relaxation and single point, in our DFT code (162 atoms): 850 s on 16 vCPUs (Intel Xeon).", "the whole cell's rough r²SCAN force constants, by finite differences, in our DFT code, 2 runs (162 atoms): 11,945 to 27,226 s each on 4 vCPUs (AMD EPYC, Intel Xeon)."]}